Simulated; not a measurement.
{"material": "P6₃/mmc Ti₃Al(10-10) on Pnma CuSbS₂(001)", "family": "metals on semiconductors and insulators", "design": {"substrate": "CuSbS2", "film": "Ti3Al", "fit": 1}, "method": "One abrupt interface between two stoichiometric slabs in vacuum, at 0 K, with the film strained to the substrate. Indices are on the axes of each space group's standard setting. Each crystal was relaxed beforehand in r²SCAN+rVV10 in VASP. The learned potential PET-MAD ranked its faces and endings, and with D3 chose the arrangement, and but for magnetic metals and some other magnets set the film's thinning and inner displacements and each slab's far face, which DFT holds as they are. r²SCAN+rVV10 in our DFT code (PAW, 480 eV, dipole correction) relaxed up to 6 Å on each side of the interface, and the same atoms of each slab alone, for up to three pairs of endings. The values are those of the pair with the highest work of separation less the cost of its two cuts, which is the potential's less what the bare slabs gain in DFT. Band edges are those of the unstrained bulk crystals in HSE06, plus any spin–orbit shift from r²SCAN in VASP, lined up by the atoms' potentials in each slab's middle, and followed to the interface along any field there.", "check_against_measurements": {"summary": "The barriers were compared with published measurements on 249 pairs, whatever face was measured and with a pair's two barriers related by its measured gap, and were 0.45 eV off for electrons and 0.53 for holes (root mean square), with the largest misses on wide gaps. Their differences between two substrates under one metal beat predicting none, though for electrons only narrowly without the gaps of over 5 eV, but those between two metals on one substrate didn't: they were 0.44 eV off against 0.38, though 70% of those measured at 0.2 eV or more had the right sign. The works were compared with those of 62 pairs, mostly from liquid drops on ceramics or glass and then raised by 28% (the median by which the solid metals' calculated surface energies exceed their liquids' measured surface tensions), and were 0.76 J/m² too high on average, most of all on nitrides, SiC and diamond, and their differences were worse than predicting none (1.04 against 0.54 J/m²). The dipole is unchecked. Where two metals' barriers were calculated to differ by 0.65 eV or more, the measured difference was typically a third of that, so a ranking of metals is the calculation's, and may not hold in real contacts. The 25 electron barriers that were calculated at 0.6 eV or less, with 1.5 eV or more for holes, were 0.5 eV too low on average. About a fifth of the library was added after this comparison: most of its magnets, ordered alloys and semimetals, every crystal of over 24 atoms, and those with Pr, Nd or a noble gas. Eleven electron barriers with those metals, seven of them Cr's, were then 0.77 eV off, or 0.43 without Cr on BN, which was 2.2 eV too low. Three more were stopped unfinished.", "properties": {"electron barrier": {"bar": "missed, with an error in a change of substrate of 0.63 eV, against a bar of 0.40 and 1.31 for predicting no change", "least_change_taken_as_resolved": "0.65 eV"}, "hole barrier": {"bar": "missed, with an error in a change of substrate of 0.80 eV, against a bar of 0.40 and 1.71 for predicting no change", "least_change_taken_as_resolved": "0.8 eV"}}, "failed": {"a barrier's change between two metals on one substrate": "an error of 0.44 eV, against a bar of 0.40 and 0.38 for predicting no change", "work of separation": "an error in a change of 1.04 J/m², against a bar of 0.45 and 0.54 for predicting no change"}}, "known_limit": "Against measurements of liquid metals on crystals with a gap, this method's works of separation did worse than predicting no change. They are those of ideal, clean faces, and can be many times the measured ones, above all on diamond, SiC and nitrides.", "warnings": ["Nothing tests how far the two crystals would react in time, or whether this interface could be grown. Other faces, endings or oxygen contents can give very different values."], "caution": "Some of these results are doubtful; see the notes after them.", "substrate": {"formula": "CuSbS2", "space_group": "Pnma", "lattice_lengths_A": [6.042, 3.769, 14.415], "face": "(001)", "cells_in_the_ending": 1, "outer_planes_before_relaxing": "CuS, S at 1.2 Å, Sb at 1.7 Å", "on_the_relaxed_bare_face": "each element's outermost atom lies at a depth of 0.0 Å for S, 0.6 Å for Cu and 1.6 Å for Sb", "hse06_gap_eV": 1.64, "r2scan_rvv10_gap_without_spin_orbit_coupling_eV": 1.0, "spin_orbit_coupling_included": true, "bare_ionisation_energy_eV": 5.86, "bare_electron_affinity_eV": 4.22}, "film": {"formula": "Ti3Al", "space_group": "P6_3/mmc", "lattice_lengths_A": [5.74, 5.74, 4.624], "face": "(10-10)", "cells_in_the_ending": 1, "outer_planes_before_relaxing": "Ti₂, TiAl at 0.8 Å, TiAl at 2.5 Å", "on_the_relaxed_bare_face": "each element's outermost atom lies at a depth of 0.0 Å for Ti and 0.6 Å for Al", "note": "The lattice lengths are the unstrained crystal's, and the bare levels the strained film's.", "bare_work_function_eV": 3.63}, "fit": "4 cells of Ti₃Al(10-10) on 5 of CuSbS₂(001), with [0001] along [120], in 113.9 Å² and 256 atoms; the film is strained by +4.9% and +2.3% in the plane and −2.2% along its normal", "values": {"electron_barrier_eV": 0.83, "hole_barrier_eV": 0.81, "work_of_separation_J_per_m2": 3.4, "shortest_distance_across_A": 2.29, "interface_dipole_eV": -1.42}, "standard_errors": {}, "definitions": {"electron_barrier_eV": "The substrate's conduction edge less the Fermi level.", "hole_barrier_eV": "The Fermi level less the substrate's valence edge.", "work_of_separation_J_per_m2": "The energy to part the interface into two relaxed slabs, with the film still strained.", "shortest_distance_across_A": "The shortest distance between an atom of the substrate and one of the film.", "interface_dipole_eV": "How far joining raises the film's levels against the substrate's, from where a common vacuum level puts them."}, "search": ["the learned potential PET-MAD, with D3's dispersion, relaxed 32 placings of 4 pairs of endings, and has a work of separation of 3.52 J/m² for this one", "CuSbS₂ ends, before relaxing and in one cell of its face, in CuS, S at 1.2 Å, Sb at 1.7 Å", "Ti₃Al ends, before relaxing and in one cell of its face, in Ti₂, TiAl at 0.8 Å, TiAl at 2.5 Å"], "other_endings": ["in the same DFT with Ti₃Al ending in TiAl, Ti₂ at 0.8 Å, Ti₂ at 2.5 Å, which ranks 0.34 J/m² behind: electron barrier 0.76 eV, hole barrier 0.88 eV, dipole −0.62 eV and work of separation 2.98 J/m², with a bare work function of 4.36 eV for Ti₃Al and Al–S nearest across (its joined cell's furthest atom, of Cu, moved 2.02 Å; less sure, for a rearranged joined cell and the start of a reaction or of mixing)", "in the same DFT with CuSbS₂ ending in Sb, S at 0.5 Å, CuS at 1.6 Å, which ranks 0.60 J/m² behind: electron barrier 0.57 eV, hole barrier 1.07 eV, dipole −0.41 eV and work of separation 2.80 J/m², with a bare ionisation energy of 5.11 eV for CuSbS₂ and Al–S nearest across (its joined cell's furthest atom, of S, moved 2.21 Å; less sure, for a rearranged joined cell and the start of a reaction or of mixing)"], "bonding": "shortest distance across 2.29 Å (Ti–S, the film's atom first); contacts within 1.17 times their covalent radii and 0.7 Å of both atoms' shortest: Ti–S 23.7 per nm² at 2.29–2.78 Å, Al–S 2.6 per nm² at 2.30–2.37 Å, Al–Cu 1.8 per nm² at 2.43–2.48 Å, Ti–Cu 3.5 per nm² at 2.74–2.95 Å, Ti–Sb 1.8 per nm² at 2.82–2.91 Å", "structure": {"cell_A": [[-7.538, 6.042, 0.0], [-3.769, -12.085, 0.0], [0.0, 0.0, 56.0]], "symbols": "S Cu S Sb Sb S Cu S S Cu S Sb Sb S Cu S S Cu S Sb Sb S Cu S S Cu S Sb Sb S Cu S S Cu S Sb Sb S Cu S S Cu S Sb Sb S Cu S S Cu S Sb Sb S Cu S S Cu S Sb Sb S Cu S S Cu S Sb Sb S Cu S S Cu S Sb Sb S Cu S S Cu S Sb Sb S Cu S S Cu S Sb Sb S Cu S S Cu S Sb Sb S Cu S S Cu S Sb Sb S Cu S S Cu S Sb Sb S Cu S S Cu S Sb Sb S Cu S S Cu S Sb Sb S Cu S S Cu S Sb Sb S Cu S S Cu S Sb Sb S Cu S S Cu S Sb Sb S Cu S Ti Ti Al Ti Ti Al Ti Ti Ti Ti Al Ti Ti Al Ti Ti Ti Ti Al Ti Ti Al Ti Ti Ti Ti Al Ti Ti Al Ti Ti Ti Ti Al Ti Ti Al Ti Ti Ti Ti Al Ti Ti Al Ti Ti Ti Ti Al Ti Ti Al Ti Ti Ti Ti Al Ti Ti Al Ti Ti Ti Ti Al Ti Ti Al Ti Ti Ti Ti Al Ti Ti Al Ti Ti Ti Ti Al Ti Ti Al Ti Ti Ti Ti Al Ti Ti Al Ti Ti", "substrate_atoms": 160, "positions_from_the_learned_potential_A": [[-6.6, -3.7, 7.25], [-6.59, -1.6, 7.92], [-4.71, -0.57, 8.34], [-4.71, -4.23, 8.9], [-6.6, -1.6, 10.88], [-6.6, -5.26, 11.34], [-4.71, -4.54, 12.4], [-4.71, -2.26, 12.49], [-4.71, -5.28, 14.56], [-4.71, -1.52, 14.64], [-6.6, -2.27, 15.73], [-6.6, -4.67, 16.21], [-4.71, -1.37, 18.04], [-4.71, -3.77, 18.53], [-6.6, -4.53, 19.61], [-6.6, -0.76, 19.7], [-6.6, -3.78, 21.76], [-6.6, -1.51, 21.85], [-4.71, -0.75, 22.93], [-4.71, -4.39, 23.42], [-6.6, -1.65, 25.25], [-6.6, -5.29, 25.73], [-4.71, -4.54, 26.82], [-4.71, -2.26, 26.9], [-4.71, -5.28, 28.97], [-4.71, -1.52, 29.06], [-6.59, -2.2, 30.18], [-6.11, -4.69, 31.04], [-2.81, -1.61, 32.22], [-3.6, -3.37, 35.12], [-4.58, -3.53, 32.8], [-5.44, -0.17, 34.61], [-6.6, 2.34, 7.25], [-6.59, 4.45, 7.92], [-8.48, -6.61, 8.34], [-4.71, 1.81, 8.9], [-6.6, 4.44, 10.88], [-6.6, 0.79, 11.34], [-4.71, 1.51, 12.4], [-8.48, -8.31, 12.49], [-4.71, 0.76, 14.56], [-8.48, -7.56, 14.64], [-6.6, 3.77, 15.73], [-6.6, 1.37, 16.21], [-8.48, -7.41, 18.04], [-4.71, 2.27, 18.53], [-6.6, 1.52, 19.61], [-6.6, 5.28, 19.7], [-6.6, 2.26, 21.76], [-6.6, 4.54, 21.85], [-8.48, -6.79, 22.93], [-4.71, 1.65, 23.42], [-6.6, 4.39, 25.25], [-6.6, 0.75, 25.73], [-4.71, 1.51, 26.82], [-8.48, -8.31, 26.9], [-4.71, 0.76, 28.97], [-8.48, -7.56, 29.06], [-6.59, 3.88, 30.16], [-6.6, 1.49, 30.38], [-7.47, -7.71, 34.22], [-3.19, 1.85, 34.12], [-5.46, 2.49, 34.64], [-9.2, -4.89, 34.52], [-2.83, -3.7, 7.25], [-2.82, -1.6, 7.92], [-0.94, -0.57, 8.34], [-8.48, 1.81, 8.9], [-2.83, -1.6, 10.88], [-2.83, -5.26, 11.34], [-8.48, 1.51, 12.4], [-0.94, -2.26, 12.49], [-8.48, 0.76, 14.56], [-0.94, -1.52, 14.64], [-2.83, -2.27, 15.73], [-2.83, -4.67, 16.21], [-0.94, -1.37, 18.04], [-8.48, 2.27, 18.53], [-2.83, -4.53, 19.61], [-2.83, -0.76, 19.7], [-2.83, -3.78, 21.76], [-2.83, -1.51, 21.85], [-0.94, -0.75, 22.93], [-8.48, 1.65, 23.42], [-2.83, -1.65, 25.25], [-2.83, -5.29, 25.73], [-8.48, 1.51, 26.82], [-0.94, -2.26, 26.9], [-8.48, 0.76, 28.97], [-0.94, -1.52, 29.06], [-2.82, -2.4, 29.85], [-2.95, -4.74, 30.81], [-0.21, -0.4, 32.85], [-7.67, 2.01, 34.34], [-2.16, -4.02, 33.26], [-1.66, -0.89, 35.11], [-6.6, -9.74, 7.25], [-6.59, -7.64, 7.92], [-4.71, -6.61, 8.34], [-4.71, -10.28, 8.9], [-6.6, -7.64, 10.88], [-2.83, 0.79, 11.34], [-4.71, -10.58, 12.4], [-4.71, -8.31, 12.49], [-4.71, -11.33, 14.56], [-4.71, -7.56, 14.64], [-6.6, -8.31, 15.73], [-2.83, 1.37, 16.21], [-4.71, -7.41, 18.04], [-4.71, -9.82, 18.53], [-2.83, 1.52, 19.61], [-6.6, -6.8, 19.7], [-2.83, 2.26, 21.76], [-6.6, -7.55, 21.85], [-4.71, -6.79, 22.93], [-4.71, -10.43, 23.42], [-6.6, -7.69, 25.25], [-2.83, 0.75, 25.73], [-4.71, -10.58, 26.82], [-4.71, -8.31, 26.9], [-4.71, -11.33, 28.97], [-4.71, -7.56, 29.06], [-6.63, -8.35, 29.98], [-2.64, 1.32, 30.74], [-5.42, -7.59, 32.06], [-3.88, -9.1, 34.63], [-4.93, -10.06, 32.86], [-5.53, -5.73, 35.08], [-10.37, -3.7, 7.25], [-2.82, -7.64, 7.92], [-8.48, -0.57, 8.34], [-8.48, -4.23, 8.9], [-2.83, -7.64, 10.88], [-10.36, -5.26, 11.34], [-8.48, -4.54, 12.4], [-8.48, -2.26, 12.49], [-8.48, -5.28, 14.56], [-8.48, -1.52, 14.64], [-2.83, -8.31, 15.73], [-10.36, -4.67, 16.21], [-8.48, -1.37, 18.04], [-8.48, -3.77, 18.53], [-10.36, -4.53, 19.61], [-2.83, -6.8, 19.7], [-10.36, -3.78, 21.76], [-2.83, -7.55, 21.85], [-8.48, -0.75, 22.93], [-8.48, -4.39, 23.42], [-2.83, -7.69, 25.25], [-10.36, -5.29, 25.73], [-8.48, -4.54, 26.82], [-8.48, -2.26, 26.9], [-8.48, -5.28, 28.97], [-8.48, -1.52, 29.06], [-2.82, -8.25, 30.16], [-10.26, -4.63, 30.46], [-6.93, -0.88, 32.3], [-6.59, -2.98, 33.91], [-8.49, -1.81, 34.53], [-2.45, -6.28, 34.0], [-7.49, -8.01, 48.75], [-5.52, -5.64, 48.75], [-8.39, -5.31, 48.17], [-6.5, 4.51, 48.07], [-6.5, -6.82, 46.5], [-4.62, -4.56, 46.43], [-9.36, -6.48, 45.73], [-7.41, -4.15, 45.73], [-5.53, -5.66, 44.02], [-7.49, -8.0, 44.01], [-6.51, 4.5, 43.25], [-8.39, -5.31, 43.27], [-4.62, -4.56, 41.61], [-6.51, -6.83, 41.63], [-7.48, -4.22, 40.86], [-9.3, -6.41, 40.86], [-7.43, -7.94, 39.2], [-5.6, -5.75, 39.21], [-8.36, -5.31, 38.36], [-6.52, 4.52, 38.49], [-6.56, -6.93, 36.79], [-4.58, -4.59, 36.92], [-9.29, -6.58, 36.07], [-7.37, -4.26, 35.87], [-3.72, -3.48, 48.75], [-1.75, -1.1, 48.75], [-4.62, -0.78, 48.17], [-6.5, -3.05, 48.07], [-2.73, -2.29, 46.5], [-0.85, -0.02, 46.43], [-5.59, -1.94, 45.73], [-3.64, 0.38, 45.73], [-1.77, -1.13, 44.02], [-3.72, -3.46, 44.01], [-6.51, -3.05, 43.25], [-4.62, -0.78, 43.27], [-0.85, -0.03, 41.61], [-2.74, -2.29, 41.63], [-3.71, 0.32, 40.86], [-5.53, -1.88, 40.86], [-3.63, -3.38, 39.22], [-1.81, -1.16, 39.24], [-4.63, -0.79, 38.36], [-6.49, -3.1, 38.4], [-2.67, -2.19, 36.9], [-0.76, 0.13, 36.97], [-5.51, -2.01, 35.97], [-3.61, 0.38, 36.02], [-3.72, -11.03, 48.75], [-9.29, -2.62, 48.75], [-4.62, -8.33, 48.17], [-2.73, 1.48, 48.07], [-10.27, -3.8, 46.5], [-8.39, -1.54, 46.43], [-5.59, -9.5, 45.73], [-3.64, -7.17, 45.73], [-9.3, -2.64, 44.02], [-3.72, -11.02, 44.01], [-2.74, 1.48, 43.25], [-4.62, -8.33, 43.27], [-8.39, -1.54, 41.61], [-10.28, -3.8, 41.63], [-3.71, -7.24, 40.86], [-5.53, -9.44, 40.86], [-3.59, -10.87, 39.17], [-9.36, -2.7, 39.17], [-4.6, -8.3, 38.36], [-2.77, 1.5, 38.45], [-10.13, -3.76, 36.57], [-8.34, -1.56, 36.9], [-5.66, -9.44, 36.06], [-3.68, -7.13, 35.89], [-7.49, -0.46, 48.75], [-5.52, 1.92, 48.75], [-8.39, 2.24, 48.17], [-2.73, -6.07, 48.07], [-6.5, 0.73, 46.5], [-4.62, 3.0, 46.43], [-1.83, -4.97, 45.73], [-7.41, 3.4, 45.73], [-5.53, 1.89, 44.02], [-7.49, -0.44, 44.01], [-2.74, -6.07, 43.25], [-8.39, 2.24, 43.27], [-4.62, 2.99, 41.61], [-6.51, 0.73, 41.63], [-7.48, 3.34, 40.86], [-1.76, -4.9, 40.86], [-7.39, -0.37, 39.15], [-5.64, 1.78, 39.18], [-8.39, 2.24, 38.36], [-2.7, -6.06, 38.38], [-6.58, 0.75, 36.56], [-4.72, 2.96, 36.94], [-1.81, -4.88, 35.92], [-7.52, 3.55, 36.08]], "relaxed_positions_A": [[-6.6, -3.7, 7.25], [-6.59, -1.6, 7.92], [-4.71, -0.57, 8.34], [-4.71, -4.23, 8.9], [-6.6, -1.6, 10.88], [-6.6, -5.26, 11.34], [-4.71, -4.54, 12.4], [-4.71, -2.26, 12.49], [-4.71, -5.28, 14.56], [-4.71, -1.52, 14.64], [-6.6, -2.27, 15.73], [-6.6, -4.67, 16.21], [-4.71, -1.37, 18.04], [-4.71, -3.77, 18.53], [-6.6, -4.53, 19.61], [-6.6, -0.76, 19.7], [-6.6, -3.78, 21.76], [-6.6, -1.51, 21.85], [-4.71, -0.75, 22.93], [-4.71, -4.39, 23.42], [-6.6, -1.65, 25.25], [-6.6, -5.29, 25.73], [-4.71, -4.54, 26.82], [-4.71, -2.26, 26.9], [-4.71, -5.28, 28.97], [-4.71, -1.52, 29.06], [-6.62, -2.31, 30.04], [-6.27, -4.68, 30.86], [-2.79, -1.66, 32.35], [-3.56, -3.39, 35.27], [-4.83, -3.39, 32.67], [-5.36, -0.19, 34.74], [-6.6, 2.34, 7.25], [-6.59, 4.45, 7.92], [-8.48, -6.61, 8.34], [-4.71, 1.81, 8.9], [-6.6, 4.44, 10.88], [-6.6, 0.79, 11.34], [-4.71, 1.51, 12.4], [-8.48, -8.31, 12.49], [-4.71, 0.76, 14.56], [-8.48, -7.56, 14.64], [-6.6, 3.77, 15.73], [-6.6, 1.37, 16.21], [-8.48, -7.41, 18.04], [-4.71, 2.27, 18.53], [-6.6, 1.52, 19.61], [-6.6, 5.28, 19.7], [-6.6, 2.26, 21.76], [-6.6, 4.54, 21.85], [-8.48, -6.79, 22.93], [-4.71, 1.65, 23.42], [-6.6, 4.39, 25.25], [-6.6, 0.75, 25.73], [-4.71, 1.51, 26.82], [-8.48, -8.31, 26.9], [-4.71, 0.76, 28.97], [-8.48, -7.56, 29.06], [-6.6, 3.91, 30.18], [-6.63, 1.49, 30.37], [-7.49, -7.81, 34.27], [-3.06, 1.75, 34.19], [-5.36, 2.26, 34.8], [-9.19, -4.86, 34.71], [-2.83, -3.7, 7.25], [-2.82, -1.6, 7.92], [-0.94, -0.57, 8.34], [-8.48, 1.81, 8.9], [-2.83, -1.6, 10.88], [-2.83, -5.26, 11.34], [-8.48, 1.51, 12.4], [-0.94, -2.26, 12.49], [-8.48, 0.76, 14.56], [-0.94, -1.52, 14.64], [-2.83, -2.27, 15.73], [-2.83, -4.67, 16.21], [-0.94, -1.37, 18.04], [-8.48, 2.27, 18.53], [-2.83, -4.53, 19.61], [-2.83, -0.76, 19.7], [-2.83, -3.78, 21.76], [-2.83, -1.51, 21.85], [-0.94, -0.75, 22.93], [-8.48, 1.65, 23.42], [-2.83, -1.65, 25.25], [-2.83, -5.29, 25.73], [-8.48, 1.51, 26.82], [-0.94, -2.26, 26.9], [-8.48, 0.76, 28.97], [-0.94, -1.52, 29.06], [-2.83, -2.35, 29.96], [-3.1, -4.64, 31.0], [-0.13, -0.58, 33.03], [-7.65, 1.92, 34.46], [-2.26, -4.03, 33.41], [-1.61, -0.93, 35.2], [-6.6, -9.74, 7.25], [-6.59, -7.64, 7.92], [-4.71, -6.61, 8.34], [-4.71, -10.28, 8.9], [-6.6, -7.64, 10.88], [-2.83, 0.79, 11.34], [-4.71, -10.58, 12.4], [-4.71, -8.31, 12.49], [-4.71, -11.33, 14.56], [-4.71, -7.56, 14.64], [-6.6, -8.31, 15.73], [-2.83, 1.37, 16.21], [-4.71, -7.41, 18.04], [-4.71, -9.82, 18.53], [-2.83, 1.52, 19.61], [-6.6, -6.8, 19.7], [-2.83, 2.26, 21.76], [-6.6, -7.55, 21.85], [-4.71, -6.79, 22.93], [-4.71, -10.43, 23.42], [-6.6, -7.69, 25.25], [-2.83, 0.75, 25.73], [-4.71, -10.58, 26.82], [-4.71, -8.31, 26.9], [-4.71, -11.33, 28.97], [-4.71, -7.56, 29.06], [-6.63, -8.33, 30.05], [-2.62, 1.38, 30.77], [-5.31, -7.71, 32.1], [-3.86, -9.17, 34.73], [-4.74, -10.19, 32.82], [-5.54, -5.77, 35.19], [-10.37, -3.7, 7.25], [-2.82, -7.64, 7.92], [-8.48, -0.57, 8.34], [-8.48, -4.23, 8.9], [-2.83, -7.64, 10.88], [-10.36, -5.26, 11.34], [-8.48, -4.54, 12.4], [-8.48, -2.26, 12.49], [-8.48, -5.28, 14.56], [-8.48, -1.52, 14.64], [-2.83, -8.31, 15.73], [-10.36, -4.67, 16.21], [-8.48, -1.37, 18.04], [-8.48, -3.77, 18.53], [-10.36, -4.53, 19.61], [-2.83, -6.8, 19.7], [-10.36, -3.78, 21.76], [-2.83, -7.55, 21.85], [-8.48, -0.75, 22.93], [-8.48, -4.39, 23.42], [-2.83, -7.69, 25.25], [-10.36, -5.29, 25.73], [-8.48, -4.54, 26.82], [-8.48, -2.26, 26.9], [-8.48, -5.28, 28.97], [-8.48, -1.52, 29.06], [-2.81, -8.24, 30.15], [-10.27, -4.59, 30.49], [-6.41, -0.98, 32.24], [-6.59, -3.04, 34.1], [-8.11, -1.4, 34.46], [-2.45, -6.33, 34.05], [-7.46, -8.03, 48.86], [-5.49, -5.66, 48.87], [-8.36, -5.34, 48.29], [-6.47, 4.48, 48.19], [-6.47, -6.85, 46.62], [-4.59, -4.58, 46.55], [-9.33, -6.5, 45.85], [-7.38, -4.17, 45.85], [-5.5, -5.68, 44.14], [-7.45, -8.02, 44.13], [-6.47, 4.48, 43.37], [-8.36, -5.34, 43.39], [-4.59, -4.58, 41.73], [-6.48, -6.85, 41.75], [-7.45, -4.24, 40.98], [-9.27, -6.44, 40.98], [-7.41, -7.98, 39.31], [-5.6, -5.79, 39.31], [-8.34, -5.35, 38.47], [-6.49, 4.49, 38.58], [-6.57, -6.99, 36.9], [-4.56, -4.63, 37.02], [-9.25, -6.65, 36.14], [-7.33, -4.28, 36.06], [-3.69, -3.5, 48.86], [-1.72, -1.13, 48.87], [-4.59, -0.8, 48.29], [-6.47, -3.07, 48.19], [-2.7, -2.32, 46.62], [-0.82, -0.05, 46.55], [-5.56, -1.97, 45.85], [-3.61, 0.36, 45.85], [-1.73, -1.15, 44.14], [-3.68, -3.49, 44.13], [-6.47, -3.07, 43.37], [-4.59, -0.8, 43.39], [-0.82, -0.05, 41.73], [-2.71, -2.32, 41.75], [-3.68, 0.29, 40.98], [-5.5, -1.9, 40.98], [-3.58, -3.4, 39.32], [-1.78, -1.19, 39.34], [-4.61, -0.81, 38.47], [-6.45, -3.11, 38.51], [-2.61, -2.19, 37.03], [-0.72, 0.09, 37.06], [-5.47, -2.06, 36.1], [-3.54, 0.35, 36.14], [-3.69, -11.05, 48.86], [-9.26, -2.64, 48.87], [-4.59, -8.36, 48.29], [-2.7, 1.46, 48.19], [-10.24, -3.83, 46.62], [-8.36, -1.56, 46.55], [-5.56, -9.52, 45.85], [-3.61, -7.2, 45.85], [-9.27, -2.66, 44.14], [-3.68, -11.04, 44.13], [-2.7, 1.46, 43.37], [-4.59, -8.36, 43.39], [-8.36, -1.56, 41.73], [-10.24, -3.83, 41.75], [-3.68, -7.26, 40.98], [-5.5, -9.46, 40.98], [-3.56, -10.9, 39.28], [-9.33, -2.74, 39.25], [-4.57, -8.34, 38.45], [-2.74, 1.45, 38.57], [-10.17, -3.8, 36.72], [-8.34, -1.58, 36.92], [-5.66, -9.47, 36.15], [-3.71, -7.16, 35.98], [-7.46, -0.48, 48.86], [-5.49, 1.89, 48.87], [-8.36, 2.22, 48.29], [-2.7, -6.09, 48.19], [-6.47, 0.71, 46.62], [-4.59, 2.97, 46.55], [-1.79, -4.99, 45.85], [-7.38, 3.38, 45.85], [-5.5, 1.87, 44.14], [-7.45, -0.46, 44.13], [-2.7, -6.09, 43.37], [-8.36, 2.22, 43.39], [-4.59, 2.97, 41.73], [-6.48, 0.7, 41.75], [-7.45, 3.31, 40.98], [-1.73, -4.93, 40.98], [-7.38, -0.41, 39.25], [-5.64, 1.74, 39.28], [-8.37, 2.2, 38.46], [-2.69, -6.12, 38.48], [-6.57, 0.69, 36.7], [-4.67, 2.9, 37.05], [-1.8, -4.95, 36.03], [-7.46, 3.49, 36.17]], "largest_force_eV_per_A": 0.063}, "notes_on_the_results": {"warnings": ["The joined cell has rearranged, moving an atom of Cu in CuSbS₂ by 3.9 Å, and another search could end elsewhere.", "The crystals have begun to react or mix, and the values include that. These atoms have lost at least half of their shortest bonds to their own crystal, and are bonded to the other: 3 S of CuSbS₂ (from Sb to Ti) and 1 S of CuSbS₂ (from Sb to Al)."]}, "run_times": ["structure search with the learned potential PET-MAD and D3 (256 atoms): 1,260 s on 16 vCPUs (AMD EPYC).", "r²SCAN+rVV10 potentials and edges of a bulk crystal in our DFT code (16 atoms): 7 s on 16 vCPUs (AMD EPYC).", "HSE06 band edges of a bulk crystal in our DFT code (16 atoms): 11 s on 16 vCPUs (AMD EPYC).", "r²SCAN+rVV10 relaxation of a slab in our DFT code, 7 runs (96 to 256 atoms): 129 to 1,927 s each on 16 vCPUs (AMD EPYC).", "r²SCAN+rVV10 single point of a slab in our DFT code, 3 runs (256 atoms): 901 to 1,142 s each on 60 vCPUs (AMD EPYC, Intel Xeon).", "r²SCAN+rVV10 single point of a slab in our DFT code, 4 runs (96 to 160 atoms): 128 to 410 s each on 16 vCPUs (AMD EPYC)."]}